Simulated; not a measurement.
{"series": "Tensile strength of the Σ9 (221)[1-10] symmetric tilt boundary of Al (fcc) with guests, at 2.1 atoms per nm²", "what_changes": "the guest", "about": "These values are gathered from the members' own records, and the series may have further members that aren't given here. A pair of members is compared in the methods that have both. The methods disagree on it if two put it in opposite orders, each by more than any stated margin, and it's otherwise too close to tell if one is within that margin. Signs are counted likewise. A percentage is null where the mean size is within the margin. Agreement between methods doesn't show that they're right.", "quantities": [{"quantity": "the ideal tensile strength, in GPa", "methods_and_checks": ["Plane-wave PAW DFT in VASP 6.6.1 (our patched build, which its runs name), at 0 K, without vibrations or spin–orbit coupling. A periodic bicrystal is stretched along its boundaries' normal, with its width held at the bulk's and no shear strain, and its atoms are relaxed at each step. The strength is the highest normal stress on that path. r²SCAN, PBEsol and RPBE each have a path of their own, on their own lattice and with their own random shaking. The cell is too small for a crack or a dislocation to start locally, so this is an ideal strength, far above a real one. In our tests, other shaking and a finer k-mesh changed 15 strengths of six boundaries by a median 2%, but one by over 10% (Cu with Bi), and moved Cu's stresses before the peak by up to 9% of its strength, and Al's by about 5%. Merely rerunning an Ir boundary that rearranges changed its strength by up to 12%. Doubling the cell's narrow side lowered the strength of Mo's Σ5 (310) by 11%, and made the Σ3 (111) of Mo and W give way sooner too, but didn't change that of NiAl's Σ5 (310). A second code, our DFT code, with the unstretched cell's height and shear relaxed, gave seven r²SCAN strengths from 5% lower to 0.5% higher. This sort passed its lab check, of the sign of a guest's effect in metals, but with no margin. By the median of two or three boundaries, r²SCAN had the right sign for 36 of 37 pairs of guest and metal that mechanical tests find embrittled, and for 4 of 6 that they find strengthened. Three of those six changes are within 2% of zero, and it wrongly has Th weaken Ir by about 30%. Two more pairs had too few values. Most of the measurements are loose, and the strengths' sizes are unchecked."], "members": [{"member": "Ga in place of Al", "note": "In r²SCAN and PBEsol, the boundary with Ga gave way in part before its highest stress, so that is a rearranged structure's, and may depend much on the steps and the shaking. In PBEsol, the clean boundary gave way in part before its highest stress, so that is a rearranged structure's, and may depend much on the steps and the shaking. In RPBE, the clean boundary left its starting form before its highest stress, as neighbours slid by over 1 Å, so that is a rearranged structure's.", "r²SCAN": 9.1, "PBEsol": 9.7, "RPBE": 7.7}, {"member": "Cd in place of Al", "note": "At its highest point in RPBE the fixed cell also bears a shear stress, of up to 7% of its strength, so grains that were free to slide might give another value. In RPBE, the boundary with Cd left its starting form before its highest stress, as neighbours slid by over 1 Å, so that is a rearranged structure's. In PBEsol, the clean boundary gave way in part before its highest stress, so that is a rearranged structure's, and may depend much on the steps and the shaking. In RPBE, the clean boundary left its starting form before its highest stress, as neighbours slid by over 1 Å, so that is a rearranged structure's.", "r²SCAN": 9.7, "PBEsol": 9.1, "RPBE": 6.2}, {"member": "Hg in place of Al", "note": "In r²SCAN, the boundary with Hg gave way in part before its highest stress, so that is a rearranged structure's, and may depend much on the steps and the shaking. In PBEsol, the clean boundary gave way in part before its highest stress, so that is a rearranged structure's, and may depend much on the steps and the shaking. In RPBE, the clean boundary left its starting form before its highest stress, as neighbours slid by over 1 Å, so that is a rearranged structure's.", "r²SCAN": 7.6, "PBEsol": 8.6, "RPBE": 6.2}], "agreement": {"margin": 0.5, "all methods": {"on_each_member's_sign": {"agree": 3, "disagree": 0}, "on_each_pair's_order": {"agree": 1, "disagree": 1, "too_close_to_tell": 1}}, "PBEsol against r²SCAN": {"on_each_member's_sign": {"agree": 3, "disagree": 0}, "on_each_pair's_order": {"agree": 1, "disagree": 1, "too_close_to_tell": 1}, "mean_difference": 0.333, "mean_absolute_difference_as_percent_of_the_mean_size": 8.3, "mean_absolute_difference_in_changes_between_members_as_percent_of_their_mean_size": 76.2}, "RPBE against r²SCAN": {"on_each_member's_sign": {"agree": 3, "disagree": 0}, "on_each_pair's_order": {"agree": 1, "disagree": 1, "too_close_to_tell": 1}, "mean_difference": -2.1, "mean_absolute_difference_as_percent_of_the_mean_size": 23.9, "mean_absolute_difference_in_changes_between_members_as_percent_of_their_mean_size": 100.0}}}, {"quantity": "its change from that of the clean boundary, in per cent", "methods_and_checks": ["Plane-wave PAW DFT in VASP 6.6.1 (our patched build, which its runs name), at 0 K, without vibrations or spin–orbit coupling. A periodic bicrystal is stretched along its boundaries' normal, with its width held at the bulk's and no shear strain, and its atoms are relaxed at each step. The strength is the highest normal stress on that path. r²SCAN, PBEsol and RPBE each have a path of their own, on their own lattice and with their own random shaking. The cell is too small for a crack or a dislocation to start locally, so this is an ideal strength, far above a real one. In our tests, other shaking and a finer k-mesh changed 15 strengths of six boundaries by a median 2%, but one by over 10% (Cu with Bi), and moved Cu's stresses before the peak by up to 9% of its strength, and Al's by about 5%. Merely rerunning an Ir boundary that rearranges changed its strength by up to 12%. Doubling the cell's narrow side lowered the strength of Mo's Σ5 (310) by 11%, and made the Σ3 (111) of Mo and W give way sooner too, but didn't change that of NiAl's Σ5 (310). A second code, our DFT code, with the unstretched cell's height and shear relaxed, gave seven r²SCAN strengths from 5% lower to 0.5% higher. This sort passed its lab check, of the sign of a guest's effect in metals, but with no margin. By the median of two or three boundaries, r²SCAN had the right sign for 36 of 37 pairs of guest and metal that mechanical tests find embrittled, and for 4 of 6 that they find strengthened. Three of those six changes are within 2% of zero, and it wrongly has Th weaken Ir by about 30%. Two more pairs had too few values. Most of the measurements are loose, and the strengths' sizes are unchecked."], "members": [{"member": "Ga in place of Al", "note": "In r²SCAN and PBEsol, the boundary with Ga gave way in part before its highest stress, so that is a rearranged structure's, and may depend much on the steps and the shaking. In PBEsol, the clean boundary gave way in part before its highest stress, so that is a rearranged structure's, and may depend much on the steps and the shaking. In RPBE, the clean boundary left its starting form before its highest stress, as neighbours slid by over 1 Å, so that is a rearranged structure's.", "r²SCAN": -3.2, "PBEsol": 4.7, "RPBE": -2.5}, {"member": "Cd in place of Al", "note": "At its highest point in RPBE the fixed cell also bears a shear stress, of up to 7% of its strength, so grains that were free to slide might give another value. In RPBE, the boundary with Cd left its starting form before its highest stress, as neighbours slid by over 1 Å, so that is a rearranged structure's. In PBEsol, the clean boundary gave way in part before its highest stress, so that is a rearranged structure's, and may depend much on the steps and the shaking. In RPBE, the clean boundary left its starting form before its highest stress, as neighbours slid by over 1 Å, so that is a rearranged structure's.", "r²SCAN": 3.0, "PBEsol": -2.6, "RPBE": -20.8}, {"member": "Hg in place of Al", "note": "In r²SCAN, the boundary with Hg gave way in part before its highest stress, so that is a rearranged structure's, and may depend much on the steps and the shaking. In PBEsol, the clean boundary gave way in part before its highest stress, so that is a rearranged structure's, and may depend much on the steps and the shaking. In RPBE, the clean boundary left its starting form before its highest stress, as neighbours slid by over 1 Å, so that is a rearranged structure's.", "r²SCAN": -18.8, "PBEsol": -7.1, "RPBE": -21.1}], "agreement": {"margin": 10.0, "all methods": {"on_each_member's_sign": {"agree": 0, "disagree": 0, "too_close_to_tell": 3}, "on_each_pair's_order": {"agree": 1, "disagree": 0, "too_close_to_tell": 2}}, "PBEsol against r²SCAN": {"on_each_member's_sign": {"agree": 0, "disagree": 0, "too_close_to_tell": 3}, "on_each_pair's_order": {"agree": 1, "disagree": 0, "too_close_to_tell": 2}, "mean_difference": 4.67, "mean_absolute_difference_as_percent_of_the_mean_size": null, "mean_absolute_difference_in_changes_between_members_as_percent_of_their_mean_size": 79.4}, "RPBE against r²SCAN": {"on_each_member's_sign": {"agree": 1, "disagree": 0, "too_close_to_tell": 2}, "on_each_pair's_order": {"agree": 1, "disagree": 0, "too_close_to_tell": 2}, "mean_difference": -8.47, "mean_absolute_difference_as_percent_of_the_mean_size": null, "mean_absolute_difference_in_changes_between_members_as_percent_of_their_mean_size": 112.4}}}]}